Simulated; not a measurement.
{"property": "nucleation of a metal on a surface: a small cluster, flat against heaped", "metal": "Au", "atoms": 3, "substrate": "bare θ-TaN(0001), ending in Ta", "series": ["Au clusters on bare θ-TaN(0001), ending in Ta, by the number of atoms", "Clusters of 3 atoms on bare θ-TaN(0001), ending in Ta, by the metal", "Clusters of 3 Au atoms, by the substrate"], "slab": "The slab was cut from the bulk crystal, with 7 atomic layers, and Ta outermost on both sides. The lowest 3 are held at the bulk's places. Its cell has 84 atoms. θ-TaN has the structure of WC, and isn't the usual hexagonal phase, ε. Barrier films are mostly cubic or amorphous.", "method": "Plane-wave PAW DFT, with a dipole correction, a 3×3 k-mesh and 0.15 eV of Gaussian smearing, from which the energies are extrapolated to none. PBEsol (cutoff 510 eV) chose the structures. r²SCAN+rVV10 (510 eV) and RPBE (510 eV) relaxed those again wherever they give a value, with no wider search. All are on r²SCAN+rVV10's lattice. In the DFT code each final energy had a search for lower electronic states with collinear spins, which doesn't try every magnetic order. There is no spin–orbit, zero-point or thermal term, and no vibrations were calculated. The free atom is in each method's lowest state, which needn't be the real atom's.", "search": "The learned potentials PET-MAD-S v1.6.0 and PET-OMat-S v1.0.0 (with D3) and a third one relaxed 370 random, grown and altered starts, and any that split or came within 4.3 Å of its periodic image was dropped. PBEsol at 450 eV on a 2×2 k-mesh shifted off Γ began to relax 16 of their low structures, and went on with 5, of which 3 had the full settings. A potential also chose some of the relaxations' steps, but every structure here ends on DFT's own forces (at most 0.06 eV/Å, or 0.08 in the other relaxed methods).", "definitions": "A cluster is heaped if an atom sits on top of others, or stands over 1.2 Å above one and clearly further from the slab, so an upright one counts. Any other is called flat, and can be tilted, puckered or even three-dimensional. Either may be a saddle. One under which a bond of the slab has parted counts apart, as reacted. Reactions, alloying and defects weren't searched for. But for their difference, the energies are of the lower of flat and heaped, and a positive binding is a gain.", "known_errors": "This method missed our own marks against measurements. In r²SCAN+rVV10, dimers' binding on metals had a median error of 47% (0.09 eV; always guessing the measured median gives 34%), too strong in 6 of 14, with the right sign in 10 of 11 changes over 0.1 eV. Lone atoms' binding, nearly all on metals, had a median error of 26% (0.53 eV; always guessing the measured median gives 15%), too strong in 21 of 26, with the right sign in 48 of 62 changes over 0.1 eV. Whether the flat cluster of six is the lower gave the observed wetting in 50 of 59 pairs, and wrongly said 'wets' in 9 and 'does not wet' in 0, while guessing that metals alone are wetted gets 50. No nitride, silica or passivated face was among these. A search of twice the effort from another seed, on 25 random pairs of this sort, ended over 0.1 eV lower for 8 of 129 structures and as much higher for 1 (by at most 1.2 eV, or 11% of that one's binding against free atoms). It found 6 forms that the first hadn't, and missed 3. With a denser mesh (and a metal one layer thicker) or a wider sheet, the binding per atom of 12 clusters of four against free atoms moved by at most 0.09 eV (2%). Heaped less flat moved by at most 0.11 eV (10% of its mean size), but for one case whose new search missed the lowest heap, by 2.0 eV.", "doubts": ["Some of these results are doubtful; see the notes after them."], "energies_eV": {"heaped less flat, for the whole cluster (positive if flat is lower)": {"PBEsol": 1.63, "r²SCAN+rVV10": 1.72, "RPBE": 1.25}, "binding per atom, against lone adatoms": {"PBEsol": 0.0, "r²SCAN+rVV10": -0.04, "RPBE": -0.09}, "binding of the last atom, against a lone adatom": {"PBEsol": 0.02, "r²SCAN+rVV10": -0.02, "RPBE": -0.13}, "energy per atom over the bulk metal": {"PBEsol": -0.87, "r²SCAN+rVV10": -0.87, "RPBE": -1.07}, "binding per atom, against free atoms": {"PBEsol": 4.6, "r²SCAN+rVV10": 4.69, "RPBE": 3.53}}, "agreement_on_the_sign": {"heaped less flat, for the whole cluster (positive if flat is lower)": "all 3 methods agree", "binding per atom, against lone adatoms": "too close to tell, as a value is within 0.04 eV of zero"}, "structures_in_PBEsol": {"surface_cell_ang": [[10.15, 0.0], [-5.07, 8.79]], "flat": {"shape": "a line", "raised_atoms": 0, "distances_between_neighbours_ang": [2.91, 2.91], "each_atom's_nearest_in_the_slab_ang": ["Ta 2.67, Ta 2.68, Ta 2.72", "Ta 2.72, Ta 2.73, Ta 2.73", "Ta 2.67, Ta 2.68, Ta 2.72"], "heights_over_the_clean_slab's_highest_atom_but_H_ang": [2.06, 2.12, 2.06], "largest_move_of_a_slab_atom_but_H_ang": 0.06, "bader_charge_e": -1.89, "atoms'_Hirshfeld_moments_muB": [0.0, 0.0, 0.0], "moment_of_the_cell_muB": 0.0, "work_function_eV": 4.34, "binding_within_the_cluster_lifted_off_and_frozen_eV": 3.2, "binding_of_that_frozen_cluster_to_the_slab_eV": 10.61, "distance_to_its_periodic_image_ang": 5.9, "atoms_from_its_middle_ang": ["Au -2.52 -1.46 -0.02", "Au 0.00 0.00 0.04", "Au 2.52 1.46 -0.02"], "nearest_slab_atoms_ang": ["Ta -0.82 -1.52 -2.07", "Ta 1.72 -0.05 -2.07", "Ta 1.67 2.96 -2.07", "Ta -3.41 0.03 -2.07", "Ta -3.41 -2.98 -2.08", "Ta 4.29 1.46 -2.08", "Ta -0.87 1.50 -2.06"]}, "heaped": {"shape": "planar", "raised_atoms": 1, "distances_between_neighbours_ang": [2.64, 2.64, 2.96], "each_atom's_nearest_in_the_slab_ang": ["Ta 4.33", "Ta 2.71, Ta 2.71, Ta 2.71", "Ta 2.71, Ta 2.71, Ta 2.71"], "heights_over_the_clean_slab's_highest_atom_but_H_ang": [4.27, 2.09, 2.09], "largest_move_of_a_slab_atom_but_H_ang": 0.05, "bader_charge_e": -1.41, "atoms'_Hirshfeld_moments_muB": [0.0, 0.0, 0.0], "moment_of_the_cell_muB": 0.0, "work_function_eV": 4.89, "binding_within_the_cluster_lifted_off_and_frozen_eV": 4.08, "binding_of_that_frozen_cluster_to_the_slab_eV": 8.1, "distance_to_its_periodic_image_ang": 7.7, "atoms_from_its_middle_ang": ["Au 0.04 -0.06 1.45", "Au -1.30 -0.71 -0.73", "Au 1.26 0.77 -0.73"], "nearest_slab_atoms_ang": ["Ta 0.43 -0.74 -2.81", "Ta -2.16 0.79 -2.81", "Ta 0.39 2.27 -2.81", "Ta -2.15 -2.20 -2.82", "Ta 2.99 0.76 -2.82"]}}, "lone_adatom": {"binding_against_the_free_atom_eV": {"PBEsol": 4.61, "r²SCAN+rVV10": 4.72, "RPBE": 3.62}, "in_PBEsol": {"each_atom's_nearest_in_the_slab_ang": ["Ta 2.68, Ta 2.68, Ta 2.68"], "heights_over_the_clean_slab's_highest_atom_but_H_ang": [2.05], "largest_move_of_a_slab_atom_but_H_ang": 0.05, "bader_charge_e": -0.65, "atoms'_Hirshfeld_moments_muB": [0.0], "moment_of_the_cell_muB": 0.0, "work_function_eV": 4.73}}, "free_atom's_unpaired_electrons": {"PBEsol": 1.0, "r²SCAN+rVV10": 1.0, "RPBE": 1.0}, "bulk_metal_cohesive_energy_eV": {"PBEsol": 3.73, "r²SCAN+rVV10": 3.82, "RPBE": 2.46}, "clean_slab_in_PBEsol": {"work_function_eV": 5.13}, "other_runs": "Those of the lone adatom, the clean slab and the other references are in this pair's record of two atoms, and each smaller cluster's in its own.", "notes_on_the_results": {"doubts": ["The program questioned the state or energy of the flat cluster in r²SCAN+rVV10 (unconfirmed_state) and the clean slab in r²SCAN+rVV10 (lower_energy_magnetic_state, unconfirmed_state).", "The clean slab is magnetic in r²SCAN+rVV10, which may be an artefact, and the energies there include whatever of that magnetism the metal quenches."]}, "run_times": ["relaxations with a learned potential, and not DFT, 4 runs (87 atoms): 1 to 11 s each on one shared H100.", "search for a cluster's structures on the learned potential PET-MAD-S v1.6.0 (87 atoms): 544 s on 8 vCPUs (AMD EPYC).", "search for a cluster's structures on the learned potential PET-OMat-S v1.0.0 (87 atoms): 258 s on 8 vCPUs (AMD EPYC).", "PBEsol points of a first look at a cluster, in the DFT code, 4 runs (87 atoms): 96 to 172 s each on 8 vCPUs (AMD EPYC, Intel Xeon).", "PBEsol points of a first look at a cluster (first steps chosen on PET-MAD-S v1.6.0, corrected to them), in the DFT code, 6 runs (87 atoms): 94 to 173 s each on 8 vCPUs (AMD EPYC, Intel Xeon).", "PBEsol points of a first look at a cluster (first steps chosen on PET-OMat-S v1.0.0, corrected to them), in the DFT code, 6 runs (87 atoms): 75 to 164 s each on 8 vCPUs (AMD EPYC, Intel Xeon).", "PBEsol points that relax a cluster (first steps chosen on PET-MAD-S v1.6.0, corrected to them), in the DFT code, 2 runs (87 atoms): 232 to 366 s each on 8 vCPUs (AMD EPYC).", "PBEsol points that relax a cluster, with the search for lower states (first steps chosen on PET-OMat-S v1.0.0, corrected to them), in the DFT code, 2 runs (87 atoms): 613 to 1,330 s each on 16 vCPUs (AMD EPYC, AMD EPYC 9755).", "PBEsol points that relax a cluster, with the search for lower states (first steps chosen on PET-MAD-S v1.6.0, corrected to them), in the DFT code (87 atoms): 608 s on 16 vCPUs (AMD EPYC).", "r²SCAN+rVV10 points that relax a cluster, with the search for lower states (first steps chosen on PET-OMat-S v1.0.0, corrected to them), in the DFT code, 2 runs (87 atoms): 6,208 to 9,643 s each on 16 vCPUs (Intel Xeon).", "RPBE points that relax a cluster, with the search for lower states (first steps chosen on PET-OMat-S v1.0.0, corrected to them), in the DFT code, 2 runs (87 atoms): 753 to 1,315 s each on 16 vCPUs (AMD EPYC, Intel Xeon).", "PBEsol single points of a cluster lifted off its slab, with the search for lower states, in the DFT code, 2 runs (3 atoms): 26 to 33 s each on 8 vCPUs (AMD EPYC, Intel Xeon)."]}